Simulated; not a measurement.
{"formula": "Na4Ge2S5", "space_group": "P-1", "property": "orbital make-up of the electronic states", "method": {"name": "r²SCAN, with Löwdin's projections of the states", "program": "our DFT code", "known_error": "In our tests on 61 crystals, our DFT code and VASP agreed within 0.05 eV on a centre and 1 point on a share nine times in ten, but another choice of orbitals often changes a share by 10 to 60% of itself, and typically moves a centre by 0.1 eV, or by 0.3 for an early metal's d and 0.7 for a metal's p."}, "notes": ["Our DFT code projects the states on free atoms' orbitals, made orthogonal by Löwdin's method, and our own script averages over energy, so counts and shares are approximate.", "A shell's centre is the mean energy of the middle 80% of its filled states, over all its element's atoms, and its marks are the means around their 10% and 90% points. Its count includes its share of the bonds, so a formally empty shell has one too.", "Energies are from the valence-band top, and states are counted down to −17 eV. A shell may have gaps between its marks, so its centre is a mean and needn't be a level. Weight in a distant band can pull a mark far out, and the centre too.", "The shares of the highest filled and the lowest empty state are means over any states that are degenerate with them. Those within 0.3 eV can differ, since a flatter band nearby can outweigh that state.", "The rest of the states lies in shells that aren't named, such as most elements' outer s, or in no orbital, as between the atoms. Most metals' empty p shells aren't projected on, so their neighbours' counts and shares take in part of that weight.", "The remaining notes are on the crystal's structure and ground state.", "The gap in r²SCAN is typically 20 to 30% too narrow, by our tests."], "values": {"filled_shells": {"Ge 4s": {"electrons_per_atom": 1.2, "centre_eV": -9.28, "lower_mark_eV": -13.7, "upper_mark_eV": -4.6}, "Ge 4p": {"electrons_per_atom": 2.3, "centre_eV": null, "lower_mark_eV": null, "upper_mark_eV": -1.7}, "S 3p": {"electrons_per_atom": 4.9, "centre_eV": -1.77, "lower_mark_eV": -4.4, "upper_mark_eV": -0.5}}, "shares_within_0.3_eV_of_the_valence_band_top_percent": {"S 3p": 82, "Ge 4p": 10, "Ge 4s": 4, "the rest": 4}, "shares_within_0.3_eV_of_the_conduction_band_bottom_percent": {"S 3p": 43, "Ge 4s": 34, "Ge 4p": 3, "the rest": 19}, "shares_of_the_highest_filled_state_percent": {"S 3p": 80, "Ge 4p": 11, "Ge 4s": 5, "the rest": 3}, "shares_of_the_lowest_empty_state_percent": {"S 3p": 37, "Ge 4s": 32, "Ge 4p": 1, "the rest": 31}}, "structure": {"cell": {"a": 6.795, "b": 7.787, "c": 10.201, "alpha": 73.6, "beta": 70.65, "gamma": 81.62}, "sites": [["Na", "1a", 0, 0, 0], ["Na", "1h", 0.5, 0.5, 0.5], ["Na", "2i", 0.0797, 0.4809, 0.3167], ["Na", "2i", 0.2032, 0.0011, 0.5958], ["Na", "2i", 0.2684, 0.5036, 0.8965], ["Ge", "2i", 0.3813, 0.1606, 0.1654], ["Ge", "2i", 0.4263, 0.8379, 0.2293], ["S", "2i", 0.0656, 0.2468, 0.1521], ["S", "2i", 0.1693, 0.7461, 0.4256], ["S", "2i", 0.2638, 0.2505, 0.7475], ["S", "2i", 0.3656, 0.7376, 0.0524], ["S", "2i", 0.4563, 0.2534, 0.3257]], "relaxed_in": "r²SCAN", "starting_structure": "a guess, made by putting other elements into another crystal's structure, and relaxing or resizing it with learned potentials"}, "ground_state": {"method": "r²SCAN", "program": "our DFT code", "energy_above_hull_meV_per_atom": 0, "magnetic_order": "none"}, "notes_on_the_results": {"notes": ["Part of Ge 4p lies far down, among the s bands, which pull its lower mark down to −12.1 eV, and can pull its centre too, which comes out at −5.21 eV, so neither is given as a value."]}, "run_times": {"this_property": ["Our DFT code, r²SCAN single point with density of states (22 atoms, 48 k-points, 432-point k-mesh for the density of states): 1.9 min on 16 vCPUs (Intel Xeon)."]}}